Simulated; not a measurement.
{"material": "F-43m GaSb(110) on Pnma SnSe(100)", "family": "junctions of semiconductors and insulators", "design": {"substrate": "SnSe", "film": "GaSb", "fit": 1}, "method": "One abrupt interface between two stoichiometric slabs in vacuum, at 0 K, with the film strained to the substrate. Indices are on the axes of each space group's standard setting. Each crystal was relaxed beforehand in r²SCAN+rVV10 in VASP. The learned potential PET-MAD ranked its faces and endings, and with D3 chose the arrangement, and but for magnetic metals and some other magnets set the film's thinning and inner displacements and each slab's far face, which DFT holds as they are. r²SCAN+rVV10 in our DFT code (PAW, 480 eV, dipole correction) relaxed up to 6 Å on each side of the interface, and the same atoms of each slab alone, for up to three pairs of endings. The values are those of the pair with the highest work of separation less the cost of its two cuts, which is the potential's less what the bare slabs gain in DFT. Band edges are those of the unstrained bulk crystals in HSE06, plus any spin–orbit shift from r²SCAN in VASP, lined up by the atoms' potentials in each slab's middle, and followed to the interface along any field there.", "check_against_measurements": {"summary": "The valence offsets were compared with published measurements on 103 pairs, whatever face was measured, and the conduction offsets on 40, many of them derived from measured gaps. They were 0.91 and 0.93 eV off (root mean square). Half of the valence offsets were within 0.38 eV, but 19 missed by over 1 eV, and the worst by 3.9 eV. Sorted afterwards, those with a face that is said to be made neutral by a partly filled plane, or with a warning of a field, did no better than predicting no change, and those with a gap of over 6 eV were about 1.2 eV off. The work and the dipole are unchecked. About a fifth of the library was added after this comparison: most of its magnets, ordered alloys and semimetals, every crystal of over 24 atoms, and those with Pr, Nd or a noble gas.", "properties": {"valence offset": {"bar": "missed, with a mean error in a change of 0.92 eV, against a bar of 0.35 and 1.76 for predicting no change", "least_change_taken_as_resolved": "0.95 eV"}, "conduction offset": {"bar": "missed, with a mean error in a change of 0.70 eV, against a bar of 0.35 and 1.42 for predicting no change", "least_change_taken_as_resolved": "0.95 eV"}}}, "known_limit": "Our DFT code often warns that a k-mesh, which is shifted off Γ, lacks the crystal's symmetry. For 107 bulk crystals with that warning, the HSE06 gaps were within 0.1 eV of VASP's. Its effect on the slabs is untested.", "warnings": ["Nothing tests how far the two crystals would react in time, or whether this interface could be grown. Other faces, endings or oxygen contents can give very different values."], "caution": "Some of these results are doubtful; see the notes after them.", "substrate": {"formula": "SnSe", "space_group": "Pnma", "lattice_lengths_A": [11.486, 4.112, 4.608], "face": "(100)", "cells_in_the_ending": 1, "outer_planes_before_relaxing": "Sn, Se at 0.3 Å, Se at 2.7 Å", "on_the_relaxed_bare_face": "each element's outermost atom lies at a depth of 0.0 Å for Sn and 0.3 Å for Se", "hse06_gap_eV": 0.98, "r2scan_rvv10_gap_without_spin_orbit_coupling_eV": 0.84, "spin_orbit_coupling_included": true, "bare_ionisation_energy_eV": 4.73, "bare_electron_affinity_eV": 3.74}, "film": {"formula": "GaSb", "space_group": "F-43m", "lattice_lengths_A": [6.11, 6.11, 6.11], "face": "(110)", "cells_in_the_ending": 1, "outer_planes_before_relaxing": "GaSb, GaSb at 2.2 Å", "on_the_relaxed_bare_face": "each element's outermost atom lies at a depth of 0.0 Å for Sb and 0.8 Å for Ga", "note": "The lattice lengths are the unstrained crystal's, and the bare levels the strained film's.", "hse06_gap_eV": 0.61, "r2scan_rvv10_gap_without_spin_orbit_coupling_eV": 0.49, "spin_orbit_coupling_included": true, "bare_ionisation_energy_eV": 4.5, "bare_electron_affinity_eV": 3.88}, "fit": "3 cells of GaSb(110) on 4 of SnSe(100), with [1-10] along [010], in 75.8 Å² and 130 atoms; the film is strained by +0.6% and −4.8% in the plane and +0.8% along its normal", "values": {"valence_offset_eV": 1.06, "conduction_offset_eV": 0.7, "work_of_separation_J_per_m2": 0.3, "shortest_distance_across_A": 2.48, "interface_dipole_eV": 0.84, "alignment": "a broken gap (type III), with the lower conduction edge in SnSe and the higher valence edge in GaSb"}, "standard_errors": {"valence_offset_eV": 0.2, "conduction_offset_eV": 0.2, "interface_dipole_eV": 0.2}, "definitions": {"valence_offset_eV": "The film's valence edge less the substrate's.", "conduction_offset_eV": "The film's conduction edge less the substrate's.", "work_of_separation_J_per_m2": "The energy to part the interface into two relaxed slabs, with the film still strained.", "shortest_distance_across_A": "The shortest distance between an atom of the substrate and one of the film.", "interface_dipole_eV": "How far joining raises the film's levels against the substrate's, from where a common vacuum level puts them.", "standard_errors": "Rough allowances for tied endings, a field in a slab, charge in r²SCAN's bands or a semimetal's gap on the k-mesh. They aren't statistical, and leave out the method's own error."}, "search": ["the learned potential PET-MAD, with D3's dispersion, relaxed 32 placings, and has a work of separation of 0.32 J/m² for this one", "SnSe ends, before relaxing and in one cell of its face, in Sn, Se at 0.3 Å, Se at 2.7 Å", "GaSb ends, before relaxing and in one cell of its face, in GaSb, GaSb at 2.2 Å"], "other_endings": [], "bonding": "shortest distance across 2.48 Å (Ga–Se, the film's atom first); contacts within 1.17 times their covalent radii and 0.7 Å of both atoms' shortest: Ga–Se 2.6 per nm² at 2.48–2.51 Å, Sb–Sn 2.6 per nm² at 2.92–3.03 Å", "structure": {"cell_A": [[4.112, 0.0, 0.0], [0.0, 18.432, 0.0], [0.0, 0.0, 60.48]], "symbols": "Sn Se Se Sn Sn Se Se Sn Sn Se Se Sn Sn Se Se Sn Sn Se Se Sn Sn Se Se Sn Sn Se Se Sn Sn Se Se Sn Sn Se Se Sn Sn Se Se Sn Sn Se Se Sn Sn Se Se Sn Sn Se Se Sn Sn Se Se Sn Sn Se Se Sn Sn Se Se Sn Ga Sb Ga Sb Ga Sb Ga Sb Ga Sb Ga Sb Ga Sb Ga Sb Ga Sb Ga Sb Ga Sb Ga Sb Ga Sb Ga Sb Ga Sb Ga Sb Ga Sb Ga Sb Ga Sb Ga Sb Ga Sb Ga Sb Ga Sb Ga Sb Ga Sb Ga Sb Ga Sb Ga Sb Ga Sb Ga Sb Ga Sb Ga Sb Ga Sb", "substrate_atoms": 64, "positions_from_the_learned_potential_A": [[3.07, 4.13, 7.41], [1.01, 2.27, 7.72], [3.07, 4.58, 10.11], [1.01, 1.81, 10.42], [3.08, 2.87, 13.18], [1.03, 0.09, 13.51], [3.08, 2.39, 15.9], [1.03, 0.56, 16.24], [3.08, 4.04, 18.92], [1.03, 2.22, 19.25], [3.08, 4.52, 21.64], [1.03, 1.74, 21.98], [3.09, 3.09, 24.24], [1.03, 0.37, 25.03], [3.11, 2.78, 28.99], [1.05, 0.99, 28.48], [3.07, 8.73, 7.41], [1.01, 6.88, 7.72], [3.07, 9.18, 10.11], [1.01, 6.42, 10.42], [3.08, 7.48, 13.18], [1.03, 4.7, 13.51], [3.08, 7.0, 15.9], [1.03, 5.17, 16.24], [3.08, 8.65, 18.92], [1.03, 6.82, 19.25], [3.08, 9.13, 21.64], [1.03, 6.35, 21.98], [3.1, 7.53, 24.72], [1.04, 4.73, 24.94], [3.1, 7.14, 27.45], [1.05, 5.33, 27.8], [3.07, 13.34, 7.41], [1.01, 11.49, 7.72], [3.07, 13.79, 10.11], [1.01, 11.03, 10.42], [3.08, 12.08, 13.18], [1.03, 9.3, 13.51], [3.08, 11.61, 15.9], [1.03, 9.78, 16.24], [3.08, 13.26, 18.92], [1.03, 11.43, 19.25], [3.08, 13.74, 21.64], [1.03, 10.96, 21.98], [3.1, 12.35, 24.79], [1.04, 9.35, 24.99], [3.09, 11.59, 27.45], [1.04, 9.73, 27.71], [3.07, 17.95, 7.41], [1.01, 16.09, 7.72], [3.07, 18.4, 10.11], [1.01, 15.63, 10.42], [3.08, 16.69, 13.18], [1.03, 13.91, 13.51], [3.08, 16.22, 15.9], [1.03, 14.39, 16.24], [3.08, 17.87, 18.92], [1.03, 16.04, 19.25], [3.08, 18.34, 21.64], [1.03, 15.56, 21.98], [3.09, 17.13, 24.48], [1.04, 14.16, 25.23], [3.09, 15.86, 28.51], [1.04, 13.99, 28.08], [3.09, 16.77, 52.25], [1.04, 18.11, 53.07], [1.04, 0.9, 50.7], [3.1, 2.52, 50.56], [3.1, 16.31, 48.4], [1.04, 17.91, 48.44], [1.04, 0.94, 46.24], [3.1, 2.53, 46.24], [3.1, 16.3, 44.06], [1.04, 17.89, 44.06], [1.04, 0.94, 41.88], [3.1, 2.53, 41.88], [3.1, 16.3, 39.71], [1.04, 17.89, 39.71], [1.04, 0.94, 37.53], [3.1, 2.53, 37.53], [3.1, 16.25, 35.28], [1.05, 17.85, 35.38], [1.05, 0.96, 33.27], [3.1, 2.54, 33.22], [3.1, 16.46, 30.89], [1.05, 18.04, 31.06], [3.09, 4.49, 52.25], [1.04, 5.82, 53.07], [1.04, 7.05, 50.7], [3.1, 8.66, 50.56], [3.1, 4.02, 48.4], [1.04, 5.62, 48.44], [1.04, 7.08, 46.24], [3.1, 8.67, 46.24], [3.1, 4.01, 44.06], [1.04, 5.6, 44.06], [1.04, 7.08, 41.88], [3.1, 8.67, 41.88], [3.1, 4.01, 39.71], [1.04, 5.6, 39.71], [1.04, 7.08, 37.53], [3.1, 8.67, 37.53], [3.1, 4.02, 35.36], [1.04, 5.6, 35.37], [1.05, 7.02, 33.13], [3.1, 8.61, 33.27], [3.11, 4.12, 31.11], [1.06, 5.71, 30.87], [3.09, 10.63, 52.25], [1.04, 11.96, 53.07], [1.04, 13.19, 50.7], [3.1, 14.8, 50.56], [3.1, 10.17, 48.4], [1.04, 11.77, 48.44], [1.04, 13.23, 46.24], [3.1, 14.82, 46.24], [3.1, 10.16, 44.06], [1.04, 11.74, 44.06], [1.04, 13.23, 41.88], [3.1, 14.82, 41.88], [3.1, 10.16, 39.71], [1.04, 11.74, 39.71], [1.04, 13.23, 37.53], [3.1, 14.82, 37.53], [3.1, 10.19, 35.38], [1.05, 11.78, 35.32], [1.05, 13.21, 33.07], [3.11, 14.83, 33.03], [3.09, 10.52, 31.54], [1.03, 11.85, 30.77]], "relaxed_positions_A": [[3.07, 4.13, 7.41], [1.01, 2.27, 7.72], [3.07, 4.58, 10.11], [1.01, 1.81, 10.42], [3.08, 2.87, 13.18], [1.03, 0.09, 13.51], [3.08, 2.39, 15.9], [1.03, 0.56, 16.24], [3.08, 4.04, 18.92], [1.03, 2.22, 19.25], [3.08, 4.52, 21.64], [1.03, 1.74, 21.98], [3.09, 3.07, 24.21], [1.03, 0.27, 24.96], [3.1, 2.76, 28.96], [1.05, 0.97, 28.45], [3.07, 8.73, 7.41], [1.01, 6.88, 7.72], [3.07, 9.18, 10.11], [1.01, 6.42, 10.42], [3.08, 7.48, 13.18], [1.03, 4.7, 13.51], [3.08, 7.0, 15.9], [1.03, 5.17, 16.24], [3.08, 8.65, 18.92], [1.03, 6.82, 19.25], [3.08, 9.13, 21.64], [1.03, 6.35, 21.98], [3.09, 7.48, 24.75], [1.03, 4.69, 24.92], [3.1, 7.14, 27.46], [1.04, 5.31, 27.86], [3.07, 13.34, 7.41], [1.01, 11.49, 7.72], [3.07, 13.79, 10.11], [1.01, 11.03, 10.42], [3.08, 12.08, 13.18], [1.03, 9.3, 13.51], [3.08, 11.61, 15.9], [1.03, 9.78, 16.24], [3.08, 13.26, 18.92], [1.03, 11.43, 19.25], [3.08, 13.74, 21.64], [1.03, 10.96, 21.98], [3.09, 12.35, 24.77], [1.04, 9.3, 25.0], [3.09, 11.58, 27.4], [1.04, 9.73, 27.73], [3.07, 17.95, 7.41], [1.01, 16.09, 7.72], [3.07, 18.4, 10.11], [1.01, 15.63, 10.42], [3.08, 16.69, 13.18], [1.03, 13.91, 13.51], [3.08, 16.22, 15.9], [1.03, 14.39, 16.24], [3.08, 17.87, 18.92], [1.03, 16.04, 19.25], [3.08, 18.34, 21.64], [1.03, 15.56, 21.98], [3.09, 17.07, 24.32], [1.04, 14.15, 25.2], [3.1, 15.91, 28.46], [1.04, 14.03, 28.09], [3.1, 16.78, 52.24], [1.04, 18.12, 53.05], [1.05, 0.91, 50.69], [3.1, 2.52, 50.54], [3.1, 16.32, 48.38], [1.05, 17.92, 48.43], [1.05, 0.95, 46.23], [3.1, 2.54, 46.23], [3.1, 16.31, 44.05], [1.05, 17.9, 44.05], [1.05, 0.95, 41.87], [3.1, 2.54, 41.87], [3.1, 16.31, 39.69], [1.05, 17.9, 39.69], [1.05, 0.95, 37.51], [3.1, 2.54, 37.51], [3.1, 16.27, 35.28], [1.05, 17.86, 35.37], [1.05, 0.97, 33.26], [3.1, 2.54, 33.21], [3.1, 16.47, 30.87], [1.04, 18.05, 31.03], [3.1, 4.49, 52.24], [1.04, 5.83, 53.05], [1.05, 7.06, 50.69], [3.1, 8.67, 50.54], [3.1, 4.03, 48.38], [1.05, 5.63, 48.43], [1.05, 7.09, 46.23], [3.1, 8.68, 46.23], [3.1, 4.02, 44.05], [1.05, 5.61, 44.05], [1.05, 7.09, 41.87], [3.1, 8.68, 41.87], [3.1, 4.02, 39.69], [1.05, 5.61, 39.69], [1.05, 7.09, 37.51], [3.1, 8.68, 37.51], [3.1, 4.03, 35.35], [1.05, 5.61, 35.34], [1.05, 7.04, 33.12], [3.1, 8.63, 33.23], [3.1, 4.09, 31.09], [1.05, 5.69, 30.86], [3.1, 10.64, 52.24], [1.04, 11.97, 53.05], [1.05, 13.2, 50.69], [3.1, 14.81, 50.54], [3.1, 10.17, 48.38], [1.05, 11.77, 48.43], [1.05, 13.24, 46.23], [3.1, 14.82, 46.23], [3.1, 10.16, 44.05], [1.05, 11.75, 44.05], [1.05, 13.24, 41.87], [3.1, 14.82, 41.87], [3.1, 10.16, 39.69], [1.05, 11.75, 39.69], [1.05, 13.24, 37.51], [3.1, 14.82, 37.51], [3.1, 10.2, 35.37], [1.05, 11.79, 35.3], [1.04, 13.24, 33.08], [3.1, 14.85, 33.02], [3.1, 10.57, 31.52], [1.04, 11.91, 30.75]], "largest_force_eV_per_A": 0.013}, "notes_on_the_results": {"warnings": ["In r²SCAN's narrower gaps the two crystals' bands overlap, so charge that passes between them may make the offsets too small.", "The joined cell has rearranged, moving an atom of Se in SnSe by 1.6 Å, and another search could end elsewhere."]}, "run_times": ["structure search with the learned potential PET-MAD and D3 (130 atoms): 195 s on 16 vCPUs (AMD EPYC).", "r²SCAN+rVV10 potentials and edges of a bulk crystal in our DFT code, 2 runs (2 to 8 atoms): 4 to 18 s each on 16 vCPUs (AMD EPYC).", "HSE06 band edges of a bulk crystal in our DFT code, 2 runs (2 to 8 atoms): 8 to 15 s each on 16 vCPUs (AMD EPYC).", "r²SCAN+rVV10 relaxation of a slab in our DFT code, 3 runs (64 to 130 atoms): 72 to 512 s each on 16 vCPUs (AMD EPYC).", "r²SCAN+rVV10 single point of a slab in our DFT code, 3 runs (64 to 130 atoms): 58 to 314 s each on 16 vCPUs (AMD EPYC)."]}